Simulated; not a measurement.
{"formula": "Na2TiTe3O12", "space_group": "C2/m", "property": "band gap", "method": {"name": "HSE06, without phonons or spin–orbit coupling, but for the values that name the coupling", "program": "dft", "known_error": "In our tests on 25 oxides of early transition metals to which it gave 2 to 4 eV, HSE06 missed the measured gap, mostly an edge of absorption, by 0.4 eV on average, and was usually too wide."}, "notes": ["HSE06's band edges were sought on its k-mesh, at points where the ground state's bands lie at or near their edges, and where its own levels pointed to a narrower gap. So a place that symmetry doesn't fix is usually taken from those bands, and is only rough.", "The change that spin–orbit coupling makes to the gap is from HSE06 made self-consistent with it.", "Coordinates of k are in the reciprocal axes of the conventional cell."], "values": {"band_gap_eV": 3.26, "gap_type": "indirect", "valence_top_at": "near k = (0.99, 0.24, −0.48)", "conduction_bottom_at": "Γ", "least_direct_gap_eV": 3.69, "least_direct_gap_at": "Γ", "band_gap_with_spin_orbit_eV": 3.27, "least_direct_gap_with_spin_orbit_eV": 3.7}, "structure": {"cell": {"a": 12.311, "b": 7.182, "c": 7.139, "beta": 125}, "sites": [["Na", "4e", 0.25, 0.25, 0], ["Ti", "2c", 0, 0, 0.5], ["Te", "2a", 0, 0, 0], ["Te", "4f", 0.25, 0.25, 0.5], ["O", "4i", 0.071, 0, 0.8261], ["O", "4i", 0.3222, 0, 0.5667], ["O", "8j", 0.1271, 0.1959, 0.1751], ["O", "8j", 0.129, 0.1904, 0.5701]], "relaxed_in": "r²SCAN", "starting_structure": "a guess, made by putting other elements into another crystal's structure, and relaxing or resizing it with learned potentials"}, "ground_state": {"method": "r²SCAN", "program": "dft", "energy_above_hull_meV_per_atom": 0, "band_gap_eV": 2.23, "band_gap_with_spin_orbit_eV": 2.24, "magnetic_order": "none"}, "notes_on_the_results": {"notes": ["The remaining notes are on the crystal's structure and ground state.", "The crystal's relaxation began in space group C2 with 18 atoms in the primitive cell, and ended within 0.03 Å of the higher symmetry of space group C2/m."]}, "run_times": {"this_property": ["HSE06 single point with band energies, 2 runs (18 atoms): 11 s (16 k-points, bands at 1 k-point) and 30 s (48 k-points, bands at 5 k-points) on 16 vCPUs (AMD EPYC).", "HSE06+SOC single point with band energies (18 atoms, 16 k-points, bands at 1 k-point): 67 s on 16 vCPUs (AMD EPYC).", "Together these used 29 vCPU-minutes."]}}